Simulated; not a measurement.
{"title": "Ordered monolayers of R–SiMe₂(NMe₂) (R = octyl) on hydroxylated monoclinic ZrO₂(-111), with 4.5 bridging OH per nm²", "method": "Plane-wave PAW DFT in VASP 6.6.1, at 0 K with no vibrations. rev-vdW-DF2 relaxed the structures, and r²SCAN+rVV10, optB88-vdW and BEEF-vdW are single points on those. The three vdW-DFs use VASP's recommended PAW datasets at 500 eV, and r²SCAN+rVV10 harder ones at 600 eV. The single points have real-space projectors, a dipole correction and on a metal a finer mesh of k-points than the relaxations. Smearing is Gaussian, of 0.15 eV on a metal and otherwise 0.03, and energies are extrapolated to none. At each density, rigid molecules with extended chains were packed from random starts, the learned potential PET-MAD-S with D3 relaxed and varied the best of those, and DFT relaxed the lowest few. The free molecule is the lowest of up to four conformers, with its chain extended.", "known_errors": "This kind of calculation missed our marks against measured monolayers, each of which was compared at its measured density, or else at the one with the lowest energy per molecule. For 33 layers the change of work function was off by 0.5 to 0.6 eV (69 to 87%, by the functional), mostly too negative, which is about as poor as guessing one value. Only 8 of those were measured from a clean face, and there rev-vdW-DF2 was off by 0.4 eV (56%). The tilts of 22 were off by 23° (109%), mostly too large. The thicknesses of 13 were off by 18%, and the densities of 18 by 19%, both mostly too small. The energies are unchecked. A second, harder search of 55 random layers found a packing over 0.1 eV lower for 3 of them, by up to 0.3 eV (16%). It moved their changes of work function, which depend strongly on the packing, by about 0.14 eV (12%) on average, and by up to 1.6 eV. Finer k-points moved 16 layers' energies by at most 0.02 eV (0.3% on average). The layer is a perfect crystal with at most three molecules in its cell, on a flat face. So small a cell can space the heads unevenly, which overstates a layer's crowding. A real layer has disordered chains, domains and pinholes, and may rebuild the face, as thiolates do on Cu, Ag and Au by binding adatoms. The search started from the stated form of the head, with acidic protons free to move, so another form may be lower. No barrier to forming the layer, or to its falling apart, was calculated. The energies leave out the entropy that a gas loses on binding, and any solvent, so they don't by themselves say which density forms. ", "face": {"name": "hydroxylated monoclinic ZrO₂(-111), with 4.5 bridging OH per nm²", "made": "The slab was cut from the bulk crystal, with 3 trilayers, of which the lowest is held. Water was split on it, at places that were sought with the learned potential PET-MAD and ranked in r²SCAN+rVV10. Its back has the same ending, which is held too. It keeps the lattice constants of r²SCAN+rVV10, and was relaxed again in each layer's own cell.", "caveat": "Every OH bridges two Zr, whereas half of those on the like face of HfO₂ are terminal, so the two differ in their sites as well as their cation."}, "molecule": {"formula": "C₁₂H₂₉NSi", "smiles": "CN(C)[Si](C)(C)CCCCCCCC", "R": "octyl"}, "equation": "O–H* + R–SiMe₂(NMe₂) → O–SiMe₂R* + HNMe₂", "notation": "* marks what is on the face, and a negative energy is downhill from the clean face and the gas. A tilt is from the face's normal, and the thickness runs from the clean face's highest atom to each molecule's highest, both other than H, and is averaged over the cell's molecules. The change of work function is that of the vacuum level over the face, against that under the slab. It leaves out band bending.", "layers": [{"molecules_per_nm²": 2.25, "area_per_molecule_Å²": 44.3, "molecules_in_the_cell": 1, "k_points": "3×3", "energy_of_the_equation_per_molecule_eV": {"rev-vdW-DF2": -1.44, "r²SCAN+rVV10": -1.51, "optB88-vdW": -1.81, "BEEF-vdW": -1.4}, "energy_per_area_in_rev-vdW-DF2_eV_per_nm²": -3.2, "change_of_work_function_eV": {"rev-vdW-DF2": 0.15, "r²SCAN+rVV10": 0.2, "optB88-vdW": 0.16, "BEEF-vdW": 0.18}, "tilt_of_each_tail_degrees": [66], "thickness_Å": 6.6, "gauche_bonds_within_the_cell's_tails": 0, "each_molecule's_bonds_to_the_face_Å": ["Si–O 1.66"], "packings_relaxed_with_the_potential": 75, "DFT's_other_packings_above_it_eV_per_molecule": [0.01, 0.04], "notes_on_the_results": {"doubts": ["One of the face's O has moved by 1.9 Å under the layer, and the values include that change of the face."]}}], "structure_of_one_layer": {"molecules_per_nm²": 2.25, "cell_Å": [[6.32, 3.705, 0.0], [-5.65, 3.705, 0.0], [0.0, 0.0, 42.0]], "atoms_Å": ["O -0.31 2.76 1.40 held", "H 0.14 2.00 1.00 held", "O -4.02 3.33 1.66 held", "H 1.79 6.41 1.13 held", "O 5.01 4.13 2.31 held", "O 2.50 4.40 2.56 held", "O -1.50 4.38 2.63 held", "Zr -2.29 2.35 2.65 held", "Zr 3.74 2.63 3.04 held", "Zr 0.57 3.81 3.10 held", "O 1.75 2.01 3.18 held", "Zr 0.50 0.40 3.40 held", "O 0.24 5.85 3.74 held", "O -0.66 2.23 4.03 held", "O -3.40 3.07 4.24 held", "O 3.78 2.99 5.00", "O 1.02 3.88 5.32", "O 0.25 0.31 5.55", "Zr -0.11 5.74 5.88", "O -1.40 4.17 6.13", "Zr -0.26 2.31 6.15", "Zr -3.36 3.52 6.29", "O -2.23 1.73 6.39", "Zr 2.78 3.86 6.62", "O 1.81 1.85 6.93", "O 1.64 5.68 7.10", "O 4.58 3.02 7.47", "O -0.23 2.66 8.18", "O -3.08 3.59 8.51", "O 2.45 3.72 8.75", "Zr 1.51 1.72 9.10", "O 0.26 0.15 9.60", "Zr 2.04 5.70 9.46", "Zr 4.54 3.27 9.47", "Zr -1.26 3.54 9.67", "O -2.18 1.62 9.99", "O 0.01 5.15 9.41", "O -2.36 5.39 10.21", "O 0.45 2.76 10.78", "H 0.98 3.49 11.18", "O -4.52 1.68 11.45", "Si -4.96 2.48 12.83", "C -3.74 3.86 13.17", "C -6.70 3.18 12.58", "C -4.95 1.29 14.29", "C -6.11 0.29 14.34", "C -6.03 -0.69 15.52", "C -7.18 -1.70 15.55", "C -7.03 -2.77 16.62", "C -8.18 -3.78 16.63", "C -8.02 -4.90 17.66", "C -9.16 -5.92 17.60", "H -3.78 4.65 12.40", "H -3.94 4.34 14.15", "H -2.71 3.47 13.21", "H -7.19 3.45 13.52", "H -6.67 4.10 11.97", "H -7.36 2.42 12.11", "H -4.94 1.89 15.22", "H -3.99 0.74 14.27", "H -7.08 0.83 14.40", "H -6.15 -0.30 13.41", "H -6.00 -0.13 16.47", "H -5.06 -1.23 15.46", "H -8.14 -1.16 15.69", "H -7.24 -2.18 14.55", "H -6.07 -3.31 16.48", "H -6.96 -2.29 17.62", "H -9.14 -3.25 16.80", "H -8.27 -4.24 15.62", "H -7.05 -5.41 17.49", "H -7.96 -4.46 18.67", "H -9.01 -6.75 18.32", "H -10.13 -5.45 17.82", "H -9.23 -6.37 16.59"]}, "run_times": ["rev-vdW-DF2 relaxation of a molecule in VASP, with the learned potential PET-MAD-S choosing the steps, 4 runs (43 atoms): 405 to 724 s each on 32 vCPUs (AMD EPYC).", "single points of a molecule in VASP, in rev-vdW-DF2, optB88-vdW, BEEF-vdW (43 atoms): 552 s on 32 vCPUs (AMD EPYC).", "single points of a molecule in VASP, in r²SCAN+rVV10 (43 atoms): 571 s on 32 vCPUs (AMD EPYC).", "rev-vdW-DF2 relaxation of a molecule in VASP, with the learned potential PET-MAD-S choosing the steps (10 atoms): 458 s on 8 vCPUs (AMD EPYC).", "single points of a molecule in VASP, in rev-vdW-DF2, optB88-vdW, BEEF-vdW (10 atoms): 708 s on 8 vCPUs (AMD EPYC).", "single points of a molecule in VASP, in r²SCAN+rVV10 (10 atoms): 599 s on 8 vCPUs (AMD EPYC).", "search over packings with the learned potential PET-MAD-S and D3 (75 atoms): 531 s on 16 vCPUs (AMD EPYC).", "rev-vdW-DF2 relaxation in VASP, with the learned potential PET-MAD-S choosing the steps, 3 runs (75 atoms): 651 to 2,341 s each on 32 vCPUs (AMD EPYC, Intel Xeon).", "rev-vdW-DF2 relaxation in VASP, with the learned potential PET-MAD-S choosing the steps, 2 runs (42 atoms): 481 to 798 s each on 16 vCPUs (AMD EPYC).", "single points in VASP, in rev-vdW-DF2, optB88-vdW, BEEF-vdW (75 atoms): 393 s on 32 vCPUs (Intel Xeon).", "single points in VASP, in r²SCAN+rVV10, 2 runs (42 to 75 atoms): 563 to 813 s each on 32 vCPUs (AMD EPYC, Intel Xeon).", "single points in VASP, in rev-vdW-DF2, with spin (75 atoms): 442 s on 32 vCPUs (AMD EPYC).", "single points in VASP, in rev-vdW-DF2, optB88-vdW, BEEF-vdW (42 atoms): 1,077 s on 16 vCPUs (Intel Xeon)."]}